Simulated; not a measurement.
{"series": "OH replaced by F, on hydroxylated rutile SnO₂(110), with 4.7 terminal OH and 4.7 bridging OH per nm²", "what_changes": "the coverage", "about": "These values are gathered from the members' own records, and the series may have further members that aren't given here. A pair of members is compared in the methods that have both. The methods disagree on it if two put it in opposite orders, each by more than any stated margin, and it's otherwise too close to tell if one is within that margin. Signs are counted likewise. A percentage is null where the mean size is within the margin. Agreement between methods doesn't show that they're right.", "quantities": [{"quantity": "the mean energy of OH(surface) + HF(g) → F(surface) + H₂O(g), in eV", "methods_and_checks": ["r²SCAN+rVV10, on the lowest structures that a search on learned potentials and DFT's relaxations found. A mean or a change counts from the starting surface. RPBE, rev-vdW-DF2 and HSE06 are single points on the r²SCAN+rVV10 structures and lattice, and of those only rev-vdW-DF2 has dispersion. The cell keeps the untreated lattice, so a modified layer can be strained. Energies have no zero-point, thermal or spin–orbit terms, and none is a barrier. These values haven't been checked against measurements."], "members": [{"member": "0.8 per nm², or 1/6 for each (1×1) cell of the unreconstructed face", "note": "The added atoms lie on the surface, and break none of its back bonds.", "r²SCAN+rVV10": -0.23, "RPBE": -0.31, "rev-vdW-DF2": -0.19, "HSE06": -0.25}, {"member": "2.3 per nm², or 1/2 for each (1×1) cell of the unreconstructed face", "note": "The added atoms lie on the surface, and break none of its back bonds.", "r²SCAN+rVV10": -0.23, "RPBE": -0.31, "rev-vdW-DF2": -0.19, "HSE06": -0.25}, {"member": "4.7 per nm², or 1 for each (1×1) cell of the unreconstructed face", "note": "The added atoms lie on the surface, and break none of its back bonds.", "r²SCAN+rVV10": -0.23, "RPBE": -0.31, "rev-vdW-DF2": -0.19, "HSE06": -0.25}, {"member": "7.0 per nm², or 3/2 for each (1×1) cell of the unreconstructed face", "note": "The added atoms lie on the surface, and break none of its back bonds.", "r²SCAN+rVV10": -0.09, "RPBE": -0.19, "rev-vdW-DF2": -0.05, "HSE06": -0.11}, {"member": "9.3 per nm², or 2 for each (1×1) cell of the unreconstructed face", "note": "The added atoms lie on the surface, and break none of its back bonds.", "r²SCAN+rVV10": 0.0, "RPBE": -0.11, "rev-vdW-DF2": 0.04, "HSE06": -0.03}], "agreement": {"margin": 0.03, "all methods": {"on_each_member's_sign": {"agree": 4, "disagree": 1}, "on_each_pair's_order": {"agree": 7, "disagree": 0, "too_close_to_tell": 3}}, "RPBE against r²SCAN+rVV10": {"on_each_member's_sign": {"agree": 4, "disagree": 0, "too_close_to_tell": 1}, "on_each_pair's_order": {"agree": 7, "disagree": 0, "too_close_to_tell": 3}, "mean_difference": -0.09, "mean_absolute_difference_as_percent_of_the_mean_size": 57.7, "mean_absolute_difference_in_changes_between_members_as_percent_of_their_mean_size": 13.3}, "rev-vdW-DF2 against r²SCAN+rVV10": {"on_each_member's_sign": {"agree": 4, "disagree": 0, "too_close_to_tell": 1}, "on_each_pair's_order": {"agree": 7, "disagree": 0, "too_close_to_tell": 3}, "mean_difference": 0.04, "mean_absolute_difference_as_percent_of_the_mean_size": 25.6, "mean_absolute_difference_in_changes_between_members_as_percent_of_their_mean_size": 0.0}, "HSE06 against r²SCAN+rVV10": {"on_each_member's_sign": {"agree": 4, "disagree": 0, "too_close_to_tell": 1}, "on_each_pair's_order": {"agree": 7, "disagree": 0, "too_close_to_tell": 3}, "mean_difference": -0.022, "mean_absolute_difference_as_percent_of_the_mean_size": 14.1, "mean_absolute_difference_in_changes_between_members_as_percent_of_their_mean_size": 3.3}}}, {"quantity": "the rise of the vacuum level over the slab's inside, in eV", "methods_and_checks": ["r²SCAN+rVV10, on the lowest structures that a search on learned potentials and DFT's relaxations found. A mean or a change counts from the starting surface. RPBE, rev-vdW-DF2 and HSE06 are single points on the r²SCAN+rVV10 structures and lattice, and of those only rev-vdW-DF2 has dispersion. The cell keeps the untreated lattice, so a modified layer can be strained. Energies have no zero-point, thermal or spin–orbit terms, and none is a barrier. These values haven't been checked against measurements."], "members": [{"member": "0.8 per nm², or 1/6 for each (1×1) cell of the unreconstructed face", "r²SCAN+rVV10": 0.16, "RPBE": 0.16, "rev-vdW-DF2": 0.16, "HSE06": 0.17}, {"member": "2.3 per nm², or 1/2 for each (1×1) cell of the unreconstructed face", "r²SCAN+rVV10": 0.54, "RPBE": 0.52, "rev-vdW-DF2": 0.53, "HSE06": 0.55}, {"member": "4.7 per nm², or 1 for each (1×1) cell of the unreconstructed face", "r²SCAN+rVV10": 1.14, "RPBE": 1.11, "rev-vdW-DF2": 1.12, "HSE06": 1.16}, {"member": "7.0 per nm², or 3/2 for each (1×1) cell of the unreconstructed face", "r²SCAN+rVV10": 1.77, "RPBE": 1.72, "rev-vdW-DF2": 1.74, "HSE06": 1.82}, {"member": "9.3 per nm², or 2 for each (1×1) cell of the unreconstructed face", "r²SCAN+rVV10": 2.54, "RPBE": 2.46, "rev-vdW-DF2": 2.48, "HSE06": 2.62}], "agreement": {"margin": 0.03, "all methods": {"on_each_member's_sign": {"agree": 5, "disagree": 0}, "on_each_pair's_order": {"agree": 10, "disagree": 0}}, "RPBE against r²SCAN+rVV10": {"on_each_member's_sign": {"agree": 5, "disagree": 0}, "on_each_pair's_order": {"agree": 10, "disagree": 0}, "mean_difference": -0.036, "mean_absolute_difference_as_percent_of_the_mean_size": 2.9, "mean_absolute_difference_in_changes_between_members_as_percent_of_their_mean_size": 3.2}, "rev-vdW-DF2 against r²SCAN+rVV10": {"on_each_member's_sign": {"agree": 5, "disagree": 0}, "on_each_pair's_order": {"agree": 10, "disagree": 0}, "mean_difference": -0.024, "mean_absolute_difference_as_percent_of_the_mean_size": 2.0, "mean_absolute_difference_in_changes_between_members_as_percent_of_their_mean_size": 2.3}, "HSE06 against r²SCAN+rVV10": {"on_each_member's_sign": {"agree": 5, "disagree": 0}, "on_each_pair's_order": {"agree": 10, "disagree": 0}, "mean_difference": 0.034, "mean_absolute_difference_as_percent_of_the_mean_size": 2.8, "mean_absolute_difference_in_changes_between_members_as_percent_of_their_mean_size": 3.0}}}, {"quantity": "the energy to take off SnF₄(g), in eV", "methods_and_checks": ["r²SCAN+rVV10. Each value is one local removal from the lowest structure that a search found, with ligands from within 5 Å. What stays behind was only relaxed, so a value is an upper bound, and can jump by several eV between members with the atom that was within reach and how well its hole heals. All the methods share those structures, so their agreement doesn't make such a jump a trend in etching. None has been checked against a measurement. RPBE, rev-vdW-DF2 and HSE06 are single points on the r²SCAN+rVV10 structures and lattice, and of those only rev-vdW-DF2 has dispersion. The cell keeps the untreated lattice, so a modified layer can be strained. Energies have no zero-point, thermal or spin–orbit terms, and none is a barrier."], "members": [{"member": "4.7 per nm², or 1 for each (1×1) cell of the unreconstructed face", "note": "Bonds cut: 6 Sn–O and 4 Sn–F. It had none of its 4 ligands, and took 4 from other atoms.", "r²SCAN+rVV10": 8.97, "RPBE": 5.19, "rev-vdW-DF2": 7.57, "HSE06": 7.49}, {"member": "7.0 per nm², or 3/2 for each (1×1) cell of the unreconstructed face", "note": "Bonds cut: 5 Sn–O and 4 Sn–F. It had 1 of its 4 ligands, and took 3 from other atoms.", "r²SCAN+rVV10": 7.64, "RPBE": 4.0, "rev-vdW-DF2": 6.19, "HSE06": 6.17}, {"member": "9.3 per nm², or 2 for each (1×1) cell of the unreconstructed face", "note": "Bonds cut: 4 Sn–O and 4 Sn–F. It had 2 of its 4 ligands, and took 2 from other atoms.", "r²SCAN+rVV10": 7.45, "RPBE": 3.88, "rev-vdW-DF2": 5.96, "HSE06": 6.03}], "agreement": {"margin": 0.03, "all methods": {"on_each_member's_sign": {"agree": 3, "disagree": 0}, "on_each_pair's_order": {"agree": 3, "disagree": 0}}, "RPBE against r²SCAN+rVV10": {"on_each_member's_sign": {"agree": 3, "disagree": 0}, "on_each_pair's_order": {"agree": 3, "disagree": 0}, "mean_difference": -3.66, "mean_absolute_difference_as_percent_of_the_mean_size": 45.7, "mean_absolute_difference_in_changes_between_members_as_percent_of_their_mean_size": 13.8}, "rev-vdW-DF2 against r²SCAN+rVV10": {"on_each_member's_sign": {"agree": 3, "disagree": 0}, "on_each_pair's_order": {"agree": 3, "disagree": 0}, "mean_difference": -1.45, "mean_absolute_difference_as_percent_of_the_mean_size": 18.0, "mean_absolute_difference_in_changes_between_members_as_percent_of_their_mean_size": 5.9}, "HSE06 against r²SCAN+rVV10": {"on_each_member's_sign": {"agree": 3, "disagree": 0}, "on_each_pair's_order": {"agree": 3, "disagree": 0}, "mean_difference": -1.46, "mean_absolute_difference_as_percent_of_the_mean_size": 18.2, "mean_absolute_difference_in_changes_between_members_as_percent_of_their_mean_size": 3.9}}}]}